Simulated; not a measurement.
{"film": "amorphous In–W oxide (In:W = 14:1)", "defect": "an oxygen vacancy", "series": "Oxygen vacancies in amorphous In–W oxide (In:W = 14:1), from site to site", "method": "Plane-wave PAW DFT in our DFT code, at the one k-point (¼, ¼, ¼) and at the film's own fixed lattice. r²SCAN found the structures, with the middle of a smooth cutoff at 330 eV in the searches and then at 540 eV. HSE06, DD-PBE0 and HISS are single points at those structures, at 510 eV. DD-PBE0 has 1/ε∞ = 0.24 of exact exchange, by the film's calculated ε∞, and HISS is a double range-separated hybrid. An even number of electrons was relaxed without spin, and then tested for a lower magnetic state in r²SCAN, but in the hybrids' single points only at saddles with a narrow gap, and where W has about a fifth or more of r²SCAN's highest filled level. \"HSE06, relaxed\" is no single point, but has each structure converged again in HSE06. At each charge DFT relaxed starting structures about the site, and for a full shell that stayed there a learned potential proposed more. The lowest form at the site was taken, which needn't be the lowest in the cell. Where hops were searched, it then settled, step by step, into any lower minimum that it reaches with its electrons kept, either over less than 0.2 eV or, if that minimum is no hop away, by a way no higher than its lowest hop. Values are for the settled form unless they say otherwise. No search was made for single electrons on one or two W ions, which r²SCAN may not hold. A vacancy lies at that O site of the perfect film which is left over when all O are matched to those by the least movement, so it can move while trapped electrons stay on some of the same metals. An ionised one often settles at another site, and its main level then includes that move. Annealing, which wasn't done, would let an ionised one find lower sites and the glass close up further about it, and so raise its levels. Where no other start held two electrons, some moved metals or an O by 1 to 3 Å to make room for them, and how fast such a form arises is unknown. A hop moves an O or H by over 1.5 Å to another site, or changes what an H is bonded to. It keeps any trapped electrons at every minimum and saddle on its way, and in r²SCAN has a barrier back of at least 0.15 eV. Its barrier is r²SCAN's highest saddle over the start, with no zero-point energy or correction for images. Where it has several, those within 0.1 eV of that one were tested too, and some lower ones, as where its prefactor is large. Its rate adds the waiting time over any of them that lengthens the wait by a quarter or more in some method. An untested one may still be the slowest. A rate is along that one way, and counts no time in any minimum but the start. A hop's end may fall further. A single hop may be undone, so these aren't the activation energies of diffusion. Climbing-image nudged elastic bands (NEBs) ran towards the likeliest neighbouring minima. A saddle was sought at each hump, and any that converged was relaxed down both sides, until saddles, or NEBs with no hump, joined the two ends, or a few rounds had run. The lowest hops found are given, with each sort of end in turn. Rates are from harmonic transition-state theory with quantum modes and no thermal expansion, times Skodje and Truhlar's tunnelling factor for a parabolic barrier. A prefactor is one saddle's rate divided by exp(−barrier/kT), so it includes the zero-point energy, which the barrier leaves out. Every method's rate has r²SCAN's prefactor, in which any other mode within 15 cm⁻¹ of zero counts as 15. The modes are the whole cell's, at the lower cutoff. Structures and charges are r²SCAN's. A metal counts as bonded to O and to H within 2.65 and 2.45 Å for In and 2.55 and 2.25 Å for W. A bond to O is broken or made if it passes that by 0.15 Å on both sides. Coordinates are in Å from the O, the vacant site, the H or the middle of two H.", "film's_making": "The film is modelled by 6 cubic and periodic cells of 156 atoms, with no surface and no hydrogen of their own. They're fully oxidised (In at +3, W at +6), so no cation dopes them, and they have no carriers. A learned potential cooled each from a melt, at 30 K/ps from 1,900 to 700 K, at no pressure. Its cations began mixed at random, and cells so small can't show whether they would separate. 1 more of this film's cells was dropped for beginning to crystallise. r²SCAN relaxed the cells to zero pressure, though a cube keeps a shear stress, mostly of 1 to 2 GPa, and aged them: it put a vacancy (neutral, and +2) or a proton at each O, or a hydride beside each metal atom, relaxed, undid that and relaxed again, and kept forms that were over 0.04 eV lower with no O–O or metal–metal bond. A wider search can still find lower ones. A sputtered or ALD film isn't made so, and its structure may differ.", "known_errors": "A random sample of defects was repeated, across some tens of amorphous oxides of In or Sn with various other cations. At the same structures, 55 r²SCAN barriers differed in VASP by 0.04 eV (root mean square; 5% of their mean). Against the RPA at the same structures, 227 barriers differed by 14% of their mean in r²SCAN, 8% in HSE06, 7% in DD-PBE0 and 18% in HISS (root mean squares). On average r²SCAN's were 7% lower, and HISS's 7% higher. The following tests are of the same methods in amorphous In–Ga–Zn oxides, and not in this film. At 34 sites r²SCAN's search was repeated with twice the effort and another seed. Of their 50 lowest barriers, 37 stayed within 0.05 eV. The rest moved by a median of 24%, and three several-fold, mostly as the defect began in another form. At the full cutoff and with opposite finite differences, 12 hops' r²SCAN prefactors moved by 0.08 of a decade (root mean square; 20%), but the harmonic approximation itself wasn't tested. Converged again in cells eight times as large, in r²SCAN at the lower cutoff, 61 barriers moved by 0.10 eV (root mean square; 12% of their mean), and most where the defect rearranges the film widely. Nine more had saddles whose filled level lay over r²SCAN's conduction edge or within 0.3 eV of it, and at least four of those ionised. Even with their electrons kept at the defect, the nine fell by 25% on average (17% in HSE06 at those structures), and two by over 75%. ", "lab_check": "Nothing that this method gives for defects in this film has been checked against measurements. Against six measured amorphous oxides with Sn or Mg, HSE06's gaps were on average 31% too narrow, and HISS's and DD-PBE0's 12 and 15% off (root mean squares). What follows is of the same method in oxides of In, Ga and Zn alone. We found no measured barrier or rate that is known to be this defect's, so these values are unchecked. Models of films' anneals and transistors' drift that were built on like calculations have missed their tests against measurements.", "cell": {"atoms": "In56 W4 O96", "side_Å": 12.72, "film's_density_g/cm³": 7.04}, "site": "cell 1, site 88 (In3), an O that was chosen at random, apart from its cell's others", "charges": [{"charge": "+2", "start": {"vacant_O_site_in_the_perfect_film": {"its_metals_(and_how_many_O_each_has)": "In at 2.08 Å (6 O), In at 2.12 Å (6 O), In at 2.12 Å (7 O)", "Bader_charge_e": -1.28, "electron's_potential_energy_over_the_mean_at_O_eV": 0.86}}, "search": "12 relaxations at neighbouring places, 11 NEBs and 11 saddles", "hops": [{"hop": "the vacancy moves", "saddles_on_the_way": 1, "film's_change": {"furthest_move": "O by 1.77 Å", "move_over_0.5_Å": "1 O", "bonds_broken": "2 In–O", "bonds_made": "5 In–O"}, "saddle": {"its_unstable_mode_moves_most": "O", "moving_O's_metals": "In at 2.19 Å (6 O), In at 2.27 Å (5 O), In at 2.33 Å (5 O)", "atoms_within_3.5_Å_of_the_moving_O_xyz": "O 0.00 0.00 0.00; In -0.66 1.77 -1.10; In -1.20 -1.87 0.46; In 2.31 -0.26 -0.08; In 0.59 1.48 2.18; O 0.94 2.63 0.35; In -0.06 -1.38 -2.47; O 2.18 0.94 -1.73; O -1.16 0.31 -2.71; O -0.38 -1.82 2.35; O 2.28 0.16 1.95; O 0.01 -2.88 -1.03; O -2.84 -1.04 -0.50; O -2.85 1.69 -1.04", "imaginary_wavenumber_cm⁻¹": 112}, "end": {"metals_about_the_emptied_site": "In4"}, "end_over_the_start_eV": {"r²SCAN": -0.4, "HSE06": -0.35, "DD-PBE0": -0.36, "HISS": -0.28, "HSE06, relaxed": -0.34}, "barrier_eV": {"r²SCAN": 0.22, "HSE06": 0.28, "DD-PBE0": 0.28, "HISS": 0.37, "HSE06, relaxed": 0.3}, "barrier's_range_across_methods": {"eV": 0.15, "percent_of_their_mean": 51}, "zero-point_change_eV": -0.03, "rates": {"100 °C": {"prefactor_THz": 20.0, "log10_of_the_rate_per_second": {"r²SCAN": 10.3, "HSE06": 9.5, "DD-PBE0": 9.6, "HISS": 8.3, "HSE06, relaxed": 9.2}, "range_in_decades": 2.0}, "250 °C": {"prefactor_THz": 19.0, "log10_of_the_rate_per_second": {"r²SCAN": 11.1, "HSE06": 10.6, "DD-PBE0": 10.6, "HISS": 9.7, "HSE06, relaxed": 10.4}, "range_in_decades": 1.4}, "400 °C": {"prefactor_THz": 18.0, "log10_of_the_rate_per_second": {"r²SCAN": 11.6, "HSE06": 11.1, "DD-PBE0": 11.2, "HISS": 10.5, "HSE06, relaxed": 11.0}, "range_in_decades": 1.1}}}, {"hop": "the vacancy moves", "saddles_on_the_way": 1, "film's_change": {"furthest_move": "O by 2.58 Å", "move_over_0.5_Å": "6 O, 1 W and 1 In", "bonds_broken": "4 In–O and 1 W–O", "bonds_made": "5 In–O"}, "saddle": {"its_unstable_mode_moves_most": "O", "moving_O's_metals": "In at 1.98 Å (5 O), In at 2.04 Å (5 O), In at 2.30 Å (7 O)", "atoms_within_3.5_Å_of_the_moving_O_xyz": "O 0.00 0.00 0.00; In -1.67 0.79 0.70; In 1.01 -1.74 0.31; In 1.07 1.71 -1.10; O 2.39 -0.25 -0.70; O -1.14 1.99 -1.28; O 0.60 0.46 -2.83; In -1.60 0.56 -2.68; O -1.51 0.65 2.77; O 1.69 -1.68 2.23; O -2.29 -2.39 -0.10; O -3.32 0.19 -0.36; In 1.95 -1.11 -2.59", "imaginary_wavenumber_cm⁻¹": 74}, "end": {"metals_about_the_emptied_site": "In3"}, "end_over_the_start_eV": {"r²SCAN": 0.4, "HSE06": 0.31, "DD-PBE0": 0.32, "HISS": 0.22, "HSE06, relaxed": 0.32}, "barrier_eV": {"r²SCAN": 0.66, "HSE06": 0.48, "DD-PBE0": 0.49, "HISS": 0.31, "HSE06, relaxed": 0.49}, "barrier's_range_across_methods": {"eV": 0.35, "percent_of_their_mean": 72}, "zero-point_change_eV": 0.06, "rates": {"100 °C": {"prefactor_THz": 0.74, "log10_of_the_rate_per_second": {"r²SCAN": 3.0, "HSE06": 5.4, "DD-PBE0": 5.2, "HISS": 7.7, "HSE06, relaxed": 5.3}, "range_in_decades": 4.7}, "250 °C": {"prefactor_THz": 1.0, "log10_of_the_rate_per_second": {"r²SCAN": 5.7, "HSE06": 7.4, "DD-PBE0": 7.3, "HISS": 9.0, "HSE06, relaxed": 7.3}, "range_in_decades": 3.4}, "400 °C": {"prefactor_THz": 1.2, "log10_of_the_rate_per_second": {"r²SCAN": 7.1, "HSE06": 8.5, "DD-PBE0": 8.4, "HISS": 9.8, "HSE06, relaxed": 8.4}, "range_in_decades": 2.6}}}, {"hop": "the vacancy moves", "saddles_on_the_way": 1, "film's_change": {"furthest_move": "O by 2.81 Å", "move_over_0.5_Å": "2 O", "bonds_broken": "3 In–O", "bonds_made": "4 In–O"}, "saddle": {"its_unstable_mode_moves_most": "O", "moving_O's_metals": "In at 2.08 Å (5 O), In at 2.28 Å (6 O), In at 2.46 Å (7 O)", "atoms_within_3.5_Å_of_the_moving_O_xyz": "O 0.00 0.00 0.00; In -0.35 -1.15 -1.69; In 1.23 1.91 0.14; In -1.13 0.35 2.15; O 1.02 0.92 2.06; In 2.40 -0.52 1.41; O 1.00 0.42 -2.63; O -2.66 0.86 0.71; O 3.03 0.72 -0.16; O -0.83 -1.86 2.40; In -2.65 1.12 -1.34; In -0.08 -3.22 0.98; O -2.06 -0.39 -2.64; O -0.95 -3.13 -0.98", "imaginary_wavenumber_cm⁻¹": 114}, "end": {"metals_about_the_emptied_site": "In3"}, "end_over_the_start_eV": {"r²SCAN": 0.51, "HSE06": 0.56, "DD-PBE0": 0.56, "HISS": 0.63, "HSE06, relaxed": 0.58}, "barrier_eV": {"r²SCAN": 1.01, "HSE06": 1.11, "DD-PBE0": 1.1, "HISS": 1.27, "HSE06, relaxed": 1.09}, "barrier's_range_across_methods": {"eV": 0.27, "percent_of_their_mean": 24}, "zero-point_change_eV": -0.04, "rates": {"100 °C": {"prefactor_THz": 88.0, "log10_of_the_rate_per_second": {"r²SCAN": 0.4, "HSE06": -1.1, "DD-PBE0": -0.9, "HISS": -3.2, "HSE06, relaxed": -0.8}, "range_in_decades": 3.6}, "250 °C": {"prefactor_THz": 82.0, "log10_of_the_rate_per_second": {"r²SCAN": 4.2, "HSE06": 3.2, "DD-PBE0": 3.3, "HISS": 1.7, "HSE06, relaxed": 3.4}, "range_in_decades": 2.6}, "400 °C": {"prefactor_THz": 79.0, "log10_of_the_rate_per_second": {"r²SCAN": 6.4, "HSE06": 5.6, "DD-PBE0": 5.7, "HISS": 4.4, "HSE06, relaxed": 5.7}, "range_in_decades": 2.0}}}]}], "note_on_the_runs": "A run of rough relaxations has up to four, with the time of all and the steps of the longest.", "run_times": ["rough r²SCAN relaxations of a search, in our DFT code, 3 runs (155 atoms): 579 to 1,207 s each on 4 vCPUs (Intel Xeon).", "rough r²SCAN bands, with their saddles and descents, in our DFT code, 11 runs (155 atoms): 455 to 3,445 s each on 4 vCPUs (AMD EPYC, Intel Xeon).", "r²SCAN saddle search and single point, in our DFT code, 3 runs (155 atoms): 282 to 477 s each on 8 vCPUs (AMD EPYC).", "single points in HSE06, DD-PBE0, HISS, with the search for lower states, in our DFT code, 6 runs (155 atoms): 40 to 56 s each on one H100.", "HSE06 saddle search and single point, in our DFT code, 3 runs (155 atoms): 40 to 44 s each on one H100.", "r²SCAN relaxation and single point, in our DFT code, 3 runs (155 atoms): 347 to 489 s each on 8 vCPUs (AMD EPYC, Intel Xeon).", "HSE06 relaxation and single point, in our DFT code, 3 runs (155 atoms): 22 to 32 s each on one H100.", "the whole cell's rough r²SCAN force constants, by finite differences, in our DFT code, 4 runs (155 atoms): 154 to 202 s each on one H100."]}